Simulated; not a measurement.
{"material": "P-4m2 Si₃Ge(112) [diamond structure (110)] on I-42d CuGaS₂(110)", "family": "junctions of semiconductors and insulators", "design": {"substrate": "CuGaS2", "film": "Si3Ge", "fit": 1}, "method": "One abrupt interface between two stoichiometric slabs in vacuum, at 0 K, with the film strained to the substrate. Indices are on the axes of each space group's standard setting. Each crystal was relaxed beforehand in r²SCAN+rVV10 in VASP. The learned potential PET-MAD ranked its faces and endings, and with D3 chose the arrangement, and but for magnetic metals and some other magnets set the film's thinning and inner displacements and each slab's far face, which DFT holds as they are. r²SCAN+rVV10 in our DFT code (PAW, 480 eV, dipole correction) relaxed up to 6 Å on each side of the interface, and the same atoms of each slab alone, for up to three pairs of endings. The values are those of the pair with the highest work of separation less the cost of its two cuts, which is the potential's less what the bare slabs gain in DFT. Band edges are those of the unstrained bulk crystals in HSE06, plus any spin–orbit shift from r²SCAN in VASP, lined up by the atoms' potentials in each slab's middle, and followed to the interface along any field there.", "check_against_measurements": {"summary": "The valence offsets were compared with published measurements on 103 pairs, whatever face was measured, and the conduction offsets on 40, many of them derived from measured gaps. They were 0.91 and 0.93 eV off (root mean square). Half of the valence offsets were within 0.38 eV, but 19 missed by over 1 eV, and the worst by 3.9 eV. Sorted afterwards, those with a face that is said to be made neutral by a partly filled plane, or with a warning of a field, did no better than predicting no change, and those with a gap of over 6 eV were about 1.2 eV off. The work and the dipole are unchecked. About a fifth of the library was added after this comparison: most of its magnets, ordered alloys and semimetals, every crystal of over 24 atoms, and those with Pr, Nd or a noble gas.", "properties": {"valence offset": {"bar": "missed, with a mean error in a change of 0.92 eV, against a bar of 0.35 and 1.76 for predicting no change", "least_change_taken_as_resolved": "0.95 eV"}, "conduction offset": {"bar": "missed, with a mean error in a change of 0.70 eV, against a bar of 0.35 and 1.42 for predicting no change", "least_change_taken_as_resolved": "0.95 eV"}}}, "known_limit": "Our DFT code often warns that a k-mesh, which is shifted off Γ, lacks the crystal's symmetry. For 107 bulk crystals with that warning, the HSE06 gaps were within 0.1 eV of VASP's. Its effect on the slabs is untested.", "warnings": ["Si₃Ge is a small ordered cell, which stands for a crystal whose mixed atoms are usually disordered. Its gap and band edges may differ from a random one's by a few tenths of an eV.", "Nothing tests how far the two crystals would react in time, or whether this interface could be grown. Other faces, endings or oxygen contents can give very different values."], "caution": "Some of these results are doubtful; see the notes after them.", "substrate": {"formula": "CuGaS2", "space_group": "I-42d", "lattice_lengths_A": [5.306, 5.306, 10.462], "face": "(110)", "cells_in_the_ending": 1, "outer_planes_before_relaxing": "CuGaS₂, CuGaS₂ at 1.9 Å", "on_the_relaxed_bare_face": "each element's outermost atom lies at a depth of 0.0 Å for S, 0.8 Å for Cu and 0.8 Å for Ga", "hse06_gap_eV": 2.18, "r2scan_rvv10_gap_without_spin_orbit_coupling_eV": 1.28, "spin_orbit_coupling_included": true, "bare_ionisation_energy_eV": 6.03, "bare_electron_affinity_eV": 3.84}, "film": {"formula": "Si3Ge", "space_group": "P-4m2", "lattice_lengths_A": [3.868, 3.868, 5.496], "face": "(112)", "cells_in_the_ending": 1, "outer_planes_before_relaxing": "Si₃Ge, Si₃Ge at 2.0 Å", "on_the_relaxed_bare_face": "each element's outermost atom lies at a depth of 0.0 Å for Ge and 0.2 Å for Si", "note": "The lattice lengths are the unstrained crystal's, and the bare levels the strained film's.", "hse06_gap_eV": 0.82, "r2scan_rvv10_gap_without_spin_orbit_coupling_eV": 0.47, "spin_orbit_coupling_included": true, "bare_ionisation_energy_eV": 5.21, "bare_electron_affinity_eV": 4.38}, "fit": "2 cells of Si₃Ge(112) on 2 of CuGaS₂(110), with [11-1] along [1-10], in 78.5 Å² and 200 atoms; the film is strained by −3.2% and −4.4% in the plane and +2.8% along its normal", "values": {"valence_offset_eV": 1.2, "conduction_offset_eV": -0.16, "work_of_separation_J_per_m2": 2.02, "shortest_distance_across_A": 2.22, "interface_dipole_eV": 0.38, "alignment": "straddling (type I), with the lower conduction edge in Si₃Ge and the higher valence edge in Si₃Ge"}, "standard_errors": {}, "definitions": {"valence_offset_eV": "The film's valence edge less the substrate's.", "conduction_offset_eV": "The film's conduction edge less the substrate's.", "work_of_separation_J_per_m2": "The energy to part the interface into two relaxed slabs, with the film still strained.", "shortest_distance_across_A": "The shortest distance between an atom of the substrate and one of the film.", "interface_dipole_eV": "How far joining raises the film's levels against the substrate's, from where a common vacuum level puts them."}, "search": ["the learned potential PET-MAD, with D3's dispersion, relaxed 32 placings, and has a work of separation of 2.03 J/m² for this one", "CuGaS₂ ends, before relaxing and in one cell of its face, in CuGaS₂, CuGaS₂ at 1.9 Å", "Si₃Ge ends, before relaxing and in one cell of its face, in Si₃Ge, Si₃Ge at 2.0 Å", "Si₃Ge's indices are on its ordered cell's axes, and its (112) is the (110) face of its parent diamond structure", "the far face of Si₃Ge, away from the interface, is capped with hydrogen, which the count of atoms includes"], "other_endings": [], "bonding": "shortest distance across 2.22 Å (Si–S, the film's atom first); contacts within 1.17 times their covalent radii and 0.7 Å of both atoms' shortest: Si–S 5.1 per nm² at 2.22–2.29 Å, Si–Cu 1.3 per nm² at 2.24 Å, Ge–Cu 1.3 per nm² at 2.31 Å, Si–Ga 1.3 per nm² at 2.37 Å, Ge–Ga 1.3 per nm² at 2.40 Å", "structure": {"cell_A": [[4.373, 6.097, 0.0], [-8.502, 6.097, 0.0], [0.0, 0.0, 60.48]], "symbols": "S Cu Ga S S Cu Ga S S Cu Ga S S Cu Ga S S Cu Ga S S Cu Ga S S Cu Ga S S Cu Ga S S Cu Ga S S Cu Ga S S Cu Ga S S Cu Ga S S Cu Ga S S Cu Ga S S Cu Ga S S Cu Ga S S Cu Ga S S Cu Ga S S Cu Ga S S Cu Ga S S Cu Ga S S Cu Ga S S Cu Ga S S Cu Ga S Si Ge Si Si Si Ge Si Si Si Ge Si Si Si Ge Si Si Si Ge Si Si Si Ge Si Si Si Ge Si Si Si Ge Si Si Si Ge Si Si Si Ge Si Si Si Ge Si Si Si Ge Si Si H H H H Si Ge Si Si Si Ge Si Si Si Ge Si Si Si Ge Si Si Si Ge Si Si Si Ge Si Si Si Ge Si Si Si Ge Si Si Si Ge Si Si Si Ge Si Si Si Ge Si Si Si Ge Si Si H H H H", "substrate_atoms": 96, "positions_from_the_learned_potential_A": [[-1.05, 5.41, 7.59], [-1.37, 3.24, 8.12], [-5.57, 6.47, 8.11], [-5.25, 8.43, 7.26], [0.09, 2.28, 9.49], [-6.15, 8.97, 9.28], [-2.13, 6.09, 9.46], [2.2, 5.25, 9.46], [-5.24, 8.38, 11.33], [-5.29, 6.09, 11.32], [-1.01, 3.06, 11.34], [-1.02, 5.35, 11.35], [2.22, 5.34, 13.21], [0.0, 0.0, 13.21], [2.19, 3.05, 13.21], [0.03, 2.29, 13.22], [-1.0, 5.33, 15.09], [-1.03, 3.05, 15.09], [-5.28, 6.1, 15.09], [-5.25, 8.39, 15.09], [0.03, 2.29, 16.96], [2.19, 3.05, 16.97], [0.0, 0.0, 16.97], [2.22, 5.33, 16.97], [-5.25, 8.38, 18.84], [-5.28, 6.1, 18.84], [-1.03, 3.05, 18.84], [-1.0, 5.34, 18.84], [2.22, 5.34, 20.72], [0.0, 0.0, 20.72], [2.19, 3.05, 20.72], [0.03, 2.29, 20.72], [-1.0, 5.33, 22.59], [-3.1, 9.15, 22.59], [-5.28, 6.1, 22.59], [-5.25, 8.39, 22.6], [0.03, 2.29, 24.5], [2.17, 3.06, 24.44], [4.36, 6.1, 24.44], [2.21, 5.34, 24.48], [-5.29, 8.38, 26.33], [-5.28, 6.1, 26.37], [-3.16, 9.16, 26.33], [-1.01, 5.34, 26.31], [2.2, 5.27, 28.22], [-4.16, 12.13, 28.17], [-6.14, 9.08, 28.35], [0.08, 2.22, 28.21], [-7.49, 5.41, 7.59], [-3.43, 9.33, 8.12], [0.86, 6.47, 8.11], [-3.19, 2.34, 7.26], [-1.98, 8.38, 9.49], [0.29, 8.97, 9.28], [4.31, 6.09, 9.46], [-4.24, 5.25, 9.46], [-3.17, 2.29, 11.33], [1.14, 6.09, 11.32], [-3.08, 9.16, 11.34], [-3.08, 11.44, 11.35], [-4.22, 5.34, 13.21], [-2.06, 6.1, 13.21], [-4.25, 3.05, 13.21], [-2.04, 8.38, 13.22], [-3.07, 11.43, 15.09], [-3.1, 9.15, 15.09], [1.15, 6.1, 15.09], [-3.19, 2.29, 15.09], [-2.03, 8.39, 16.96], [-4.25, 3.05, 16.97], [-2.06, 6.1, 16.97], [-4.22, 5.33, 16.97], [1.18, 8.38, 18.84], [1.15, 6.1, 18.84], [-3.1, 9.15, 18.84], [-7.44, 5.34, 18.84], [-4.22, 5.34, 20.72], [-2.06, 6.1, 20.72], [-4.25, 3.05, 20.72], [-2.04, 8.38, 20.72], [-3.07, 11.43, 22.59], [-1.03, 3.05, 22.59], [1.15, 6.1, 22.59], [-3.19, 2.29, 22.6], [-2.04, 8.39, 24.5], [0.11, 9.15, 24.44], [-2.08, 6.1, 24.44], [-4.23, 5.34, 24.48], [1.15, 8.37, 26.32], [1.15, 6.09, 26.37], [-1.09, 3.07, 26.33], [-7.43, 5.34, 26.31], [-4.2, 5.3, 28.22], [-2.02, 5.99, 28.26], [-4.1, 2.99, 28.33], [-1.99, 8.3, 28.2], [-1.81, 5.79, 52.04], [-1.78, 8.12, 52.04], [-3.99, 5.05, 52.01], [0.44, 8.85, 52.01], [-5.02, 5.78, 50.05], [-0.76, 5.07, 50.05], [1.42, 8.1, 50.03], [-2.79, 8.85, 50.02], [0.38, 8.82, 48.07], [-3.97, 5.06, 48.06], [-1.8, 8.11, 48.05], [-1.76, 5.81, 48.03], [-2.84, 8.83, 46.09], [1.43, 8.11, 46.07], [-0.76, 5.05, 46.06], [-4.98, 5.8, 46.05], [-1.8, 5.79, 44.09], [-1.78, 8.12, 44.08], [-3.98, 5.06, 44.07], [0.43, 8.85, 44.06], [-5.01, 5.79, 42.1], [-0.75, 5.08, 42.09], [1.43, 8.11, 42.08], [-2.78, 8.86, 42.06], [0.4, 8.85, 40.11], [-3.96, 5.08, 40.1], [-1.78, 8.12, 40.09], [-1.75, 5.82, 40.07], [-2.81, 8.86, 38.12], [1.45, 8.14, 38.11], [-0.74, 5.08, 38.09], [-4.96, 5.83, 38.08], [-1.78, 5.81, 36.13], [-1.76, 8.15, 36.12], [-3.96, 5.08, 36.1], [0.45, 8.88, 36.09], [-4.99, 5.8, 34.13], [-0.74, 5.09, 34.13], [1.46, 8.13, 34.14], [-2.77, 8.89, 34.08], [0.41, 8.86, 32.19], [-3.95, 5.09, 32.11], [-1.76, 8.13, 32.1], [-1.73, 5.83, 32.11], [-2.84, 8.99, 30.19], [1.42, 8.14, 30.2], [-0.87, 5.23, 30.04], [-5.11, 5.85, 30.15], [-1.04, 5.23, 53.19], [-2.56, 8.71, 53.22], [-4.76, 5.57, 53.18], [1.21, 8.31, 53.17], [-6.07, 8.84, 52.04], [2.47, 5.07, 52.04], [0.26, 2.0, 52.01], [-3.81, 11.9, 52.01], [-0.77, 2.73, 50.05], [-5.01, 8.12, 50.05], [-2.83, 11.15, 50.03], [1.46, 5.8, 50.02], [-3.87, 11.87, 48.07], [0.28, 2.01, 48.06], [2.46, 5.06, 48.05], [-6.01, 8.86, 48.03], [1.42, 5.78, 46.09], [-2.82, 11.16, 46.07], [-5.01, 8.1, 46.06], [-0.73, 2.75, 46.05], [-6.05, 8.83, 44.09], [2.47, 5.07, 44.08], [0.27, 2.01, 44.07], [-3.82, 11.9, 44.06], [-0.76, 2.74, 42.1], [-5.0, 8.12, 42.09], [-2.82, 11.16, 42.08], [1.47, 5.81, 42.06], [-3.85, 11.9, 40.11], [0.29, 2.03, 40.1], [2.47, 5.07, 40.09], [-6.0, 8.87, 40.07], [1.44, 5.81, 38.12], [-2.8, 11.19, 38.11], [-4.99, 8.13, 38.09], [-0.71, 2.78, 38.08], [-6.03, 8.86, 36.13], [2.49, 5.1, 36.12], [0.29, 2.04, 36.1], [-3.8, 11.93, 36.09], [-0.73, 2.75, 34.13], [-4.98, 8.13, 34.14], [-2.8, 11.19, 34.13], [1.47, 5.84, 34.09], [-3.8, 11.87, 32.14], [0.3, 2.02, 32.1], [2.5, 5.1, 32.12], [-6.0, 8.9, 32.16], [1.35, 5.8, 30.19], [-2.98, 11.32, 29.99], [-4.99, 8.15, 30.21], [-0.79, 2.94, 30.18], [-5.29, 8.28, 53.19], [1.69, 5.67, 53.22], [-0.51, 2.52, 53.18], [-3.04, 11.36, 53.17]], "relaxed_positions_A": [[-1.05, 5.41, 7.59], [-1.37, 3.24, 8.12], [-5.57, 6.47, 8.11], [-5.25, 8.43, 7.26], [0.09, 2.28, 9.49], [-6.15, 8.97, 9.28], [-2.13, 6.09, 9.46], [2.2, 5.25, 9.46], [-5.24, 8.38, 11.33], [-5.29, 6.09, 11.32], [-1.01, 3.06, 11.34], [-1.02, 5.35, 11.35], [2.22, 5.34, 13.21], [0.0, 0.0, 13.21], [2.19, 3.05, 13.21], [0.03, 2.29, 13.22], [-1.0, 5.33, 15.09], [-1.03, 3.05, 15.09], [-5.28, 6.1, 15.09], [-5.25, 8.39, 15.09], [0.03, 2.29, 16.96], [2.19, 3.05, 16.97], [0.0, 0.0, 16.97], [2.22, 5.33, 16.97], [-5.25, 8.38, 18.84], [-5.28, 6.1, 18.84], [-1.03, 3.05, 18.84], [-1.0, 5.34, 18.84], [2.22, 5.34, 20.72], [0.0, 0.0, 20.72], [2.19, 3.05, 20.72], [0.03, 2.29, 20.72], [-1.0, 5.33, 22.59], [-3.1, 9.15, 22.59], [-5.28, 6.1, 22.59], [-5.25, 8.39, 22.6], [0.02, 2.29, 24.49], [2.17, 3.06, 24.46], [4.36, 6.1, 24.46], [2.2, 5.33, 24.48], [-5.28, 8.37, 26.32], [-5.28, 6.09, 26.37], [-3.15, 9.16, 26.34], [-1.01, 5.34, 26.32], [2.22, 5.27, 28.2], [-4.14, 12.12, 28.2], [-6.15, 9.08, 28.34], [0.09, 2.21, 28.21], [-7.49, 5.41, 7.59], [-3.43, 9.33, 8.12], [0.86, 6.47, 8.11], [-3.19, 2.34, 7.26], [-1.98, 8.38, 9.49], [0.29, 8.97, 9.28], [4.31, 6.09, 9.46], [-4.24, 5.25, 9.46], [-3.17, 2.29, 11.33], [1.14, 6.09, 11.32], [-3.08, 9.16, 11.34], [-3.08, 11.44, 11.35], [-4.22, 5.34, 13.21], [-2.06, 6.1, 13.21], [-4.25, 3.05, 13.21], [-2.04, 8.38, 13.22], [-3.07, 11.43, 15.09], [-3.1, 9.15, 15.09], [1.15, 6.1, 15.09], [-3.19, 2.29, 15.09], [-2.03, 8.39, 16.96], [-4.25, 3.05, 16.97], [-2.06, 6.1, 16.97], [-4.22, 5.33, 16.97], [1.18, 8.38, 18.84], [1.15, 6.1, 18.84], [-3.1, 9.15, 18.84], [-7.44, 5.34, 18.84], [-4.22, 5.34, 20.72], [-2.06, 6.1, 20.72], [-4.25, 3.05, 20.72], [-2.04, 8.38, 20.72], [-3.07, 11.43, 22.59], [-1.03, 3.05, 22.59], [1.15, 6.1, 22.59], [-3.19, 2.29, 22.6], [-2.04, 8.39, 24.49], [0.11, 9.15, 24.46], [-2.08, 6.1, 24.46], [-4.23, 5.33, 24.47], [1.17, 8.37, 26.32], [1.14, 6.09, 26.37], [-1.08, 3.07, 26.35], [-7.44, 5.34, 26.31], [-4.2, 5.3, 28.21], [-2.01, 5.99, 28.27], [-4.12, 3.0, 28.32], [-1.98, 8.29, 28.2], [-1.81, 5.8, 52.05], [-1.77, 8.13, 52.04], [-3.99, 5.06, 52.02], [0.44, 8.85, 52.02], [-5.01, 5.79, 50.06], [-0.76, 5.08, 50.05], [1.43, 8.11, 50.04], [-2.79, 8.86, 50.03], [0.39, 8.83, 48.08], [-3.97, 5.07, 48.06], [-1.79, 8.11, 48.05], [-1.76, 5.82, 48.04], [-2.83, 8.83, 46.09], [1.43, 8.12, 46.08], [-0.76, 5.06, 46.07], [-4.98, 5.8, 46.06], [-1.8, 5.79, 44.1], [-1.78, 8.12, 44.09], [-3.97, 5.06, 44.08], [0.43, 8.86, 44.06], [-5.01, 5.8, 42.11], [-0.74, 5.08, 42.1], [1.44, 8.12, 42.09], [-2.78, 8.87, 42.07], [0.4, 8.86, 40.12], [-3.96, 5.09, 40.11], [-1.78, 8.13, 40.09], [-1.74, 5.83, 40.08], [-2.81, 8.86, 38.13], [1.45, 8.15, 38.11], [-0.74, 5.08, 38.1], [-4.96, 5.83, 38.09], [-1.77, 5.82, 36.13], [-1.76, 8.15, 36.12], [-3.95, 5.09, 36.11], [0.45, 8.89, 36.1], [-4.99, 5.81, 34.13], [-0.74, 5.1, 34.14], [1.46, 8.13, 34.14], [-2.77, 8.89, 34.1], [0.41, 8.87, 32.2], [-3.95, 5.11, 32.11], [-1.77, 8.13, 32.11], [-1.72, 5.82, 32.12], [-2.85, 8.99, 30.19], [1.42, 8.14, 30.19], [-0.87, 5.23, 30.05], [-5.1, 5.85, 30.16], [-1.04, 5.24, 53.2], [-2.56, 8.72, 53.22], [-4.76, 5.58, 53.19], [1.21, 8.31, 53.18], [-6.06, 8.85, 52.05], [2.48, 5.08, 52.04], [0.26, 2.01, 52.02], [-3.81, 11.9, 52.02], [-0.76, 2.74, 50.06], [-5.01, 8.13, 50.05], [-2.82, 11.16, 50.04], [1.46, 5.81, 50.03], [-3.86, 11.88, 48.08], [0.28, 2.02, 48.06], [2.46, 5.06, 48.05], [-6.01, 8.86, 48.04], [1.42, 5.79, 46.09], [-2.82, 11.17, 46.08], [-5.01, 8.1, 46.07], [-0.73, 2.76, 46.06], [-6.05, 8.84, 44.1], [2.47, 5.08, 44.09], [0.28, 2.01, 44.08], [-3.82, 11.91, 44.06], [-0.76, 2.75, 42.11], [-5.0, 8.13, 42.1], [-2.82, 11.17, 42.09], [1.47, 5.82, 42.07], [-3.85, 11.9, 40.12], [0.29, 2.04, 40.11], [2.47, 5.08, 40.09], [-6.0, 8.87, 40.08], [1.44, 5.81, 38.13], [-2.8, 11.19, 38.11], [-4.99, 8.13, 38.1], [-0.71, 2.78, 38.09], [-6.03, 8.87, 36.13], [2.49, 5.1, 36.12], [0.3, 2.04, 36.11], [-3.8, 11.94, 36.1], [-0.73, 2.77, 34.13], [-4.98, 8.14, 34.15], [-2.8, 11.19, 34.13], [1.47, 5.83, 34.1], [-3.81, 11.88, 32.15], [0.29, 2.02, 32.1], [2.5, 5.11, 32.12], [-6.0, 8.9, 32.16], [1.35, 5.8, 30.18], [-2.97, 11.31, 30.02], [-5.0, 8.15, 30.2], [-0.8, 2.94, 30.18], [-5.29, 8.29, 53.2], [1.7, 5.67, 53.22], [-0.51, 2.53, 53.19], [-3.04, 11.36, 53.18]], "largest_force_eV_per_A": 0.049}, "notes_on_the_results": {"warnings": ["Alone, the slab of Si₃Ge has states deep in its gap, as a face that isn't fully reconstructed does. Its bare levels, the dipole and the work may therefore be far from a real surface's, and so may the line-up where the crystals hardly bond."]}, "run_times": ["structure search with the learned potential PET-MAD and D3 (200 atoms): 453 s on 16 vCPUs (AMD EPYC).", "r²SCAN+rVV10 potentials and edges of a bulk crystal in our DFT code, 2 runs (4 to 8 atoms): 4 to 7 s each on 16 vCPUs (AMD EPYC).", "HSE06 band edges of a bulk crystal in our DFT code, 2 runs (4 to 8 atoms): 7 to 11 s each on 16 vCPUs (AMD EPYC).", "r²SCAN+rVV10 relaxation of a slab in our DFT code, 3 runs (96 to 200 atoms): 89 to 424 s each on 16 vCPUs (AMD EPYC).", "r²SCAN+rVV10 single point of a slab in our DFT code, 3 runs (96 to 200 atoms): 38 to 420 s each on 16 vCPUs (AMD EPYC)."]}